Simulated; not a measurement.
{"material": "Fm-3m RbI(110) on F-43m CdTe(110)", "family": "junctions of semiconductors and insulators", "design": {"substrate": "CdTe", "film": "RbI", "fit": 1}, "method": "One abrupt interface between two stoichiometric slabs in vacuum, at 0 K, with the film strained to the substrate. Indices are on the axes of each space group's standard setting. Each crystal was relaxed beforehand in r²SCAN+rVV10 in VASP. The learned potential PET-MAD ranked its faces and endings, and with D3 chose the arrangement, and but for magnetic metals and some other magnets set the film's thinning and inner displacements and each slab's far face, which DFT holds as they are. r²SCAN+rVV10 in our DFT code (PAW, 480 eV, dipole correction) relaxed up to 6 Å on each side of the interface, and the same atoms of each slab alone, for up to three pairs of endings. The values are those of the pair with the highest work of separation less the cost of its two cuts, which is the potential's less what the bare slabs gain in DFT. Band edges are those of the unstrained bulk crystals in HSE06, plus any spin–orbit shift from r²SCAN in VASP, lined up by the atoms' potentials in each slab's middle, and followed to the interface along any field there.", "check_against_measurements": {"summary": "The valence offsets were compared with published measurements on 103 pairs, whatever face was measured, and the conduction offsets on 40, many of them derived from measured gaps. They were 0.91 and 0.93 eV off (root mean square). Half of the valence offsets were within 0.38 eV, but 19 missed by over 1 eV, and the worst by 3.9 eV. Sorted afterwards, those with a face that is said to be made neutral by a partly filled plane, or with a warning of a field, did no better than predicting no change, and those with a gap of over 6 eV were about 1.2 eV off. The work and the dipole are unchecked. About a fifth of the library was added after this comparison: most of its magnets, ordered alloys and semimetals, every crystal of over 24 atoms, and those with Pr, Nd or a noble gas.", "properties": {"valence offset": {"bar": "missed, with a mean error in a change of 0.92 eV, against a bar of 0.35 and 1.76 for predicting no change", "least_change_taken_as_resolved": "0.95 eV"}, "conduction offset": {"bar": "missed, with a mean error in a change of 0.70 eV, against a bar of 0.35 and 1.42 for predicting no change", "least_change_taken_as_resolved": "0.95 eV"}}}, "known_limit": "Our DFT code often warns that a k-mesh, which is shifted off Γ, lacks the crystal's symmetry. For 107 bulk crystals with that warning, the HSE06 gaps were within 0.1 eV of VASP's. Its effect on the slabs is untested.", "warnings": ["Nothing tests how far the two crystals would react in time, or whether this interface could be grown. Other faces, endings or oxygen contents can give very different values."], "substrate": {"formula": "CdTe", "space_group": "F-43m", "lattice_lengths_A": [6.527, 6.527, 6.527], "face": "(110)", "cells_in_the_ending": 1, "outer_planes_before_relaxing": "CdTe, CdTe at 2.3 Å", "on_the_relaxed_bare_face": "each element's outermost atom lies at a depth of 0.0 Å for Te and 0.8 Å for Cd", "hse06_gap_eV": 1.29, "r2scan_rvv10_gap_without_spin_orbit_coupling_eV": 1.17, "spin_orbit_coupling_included": true, "bare_ionisation_energy_eV": 5.46, "bare_electron_affinity_eV": 4.17}, "film": {"formula": "RbI", "space_group": "Fm-3m", "lattice_lengths_A": [7.315, 7.315, 7.315], "face": "(110)", "cells_in_the_ending": 1, "outer_planes_before_relaxing": "RbI, RbI at 2.6 Å", "on_the_relaxed_bare_face": "each element's outermost atom lies at a depth of 0.0 Å for I and 0.1 Å for Rb", "note": "The lattice lengths are the unstrained crystal's, and the bare levels the strained film's.", "hse06_gap_eV": 4.61, "r2scan_rvv10_gap_without_spin_orbit_coupling_eV": 4.42, "spin_orbit_coupling_included": true, "bare_ionisation_energy_eV": 5.97, "bare_electron_affinity_eV": 1.36}, "fit": "3 cells of RbI(110) on 4 of CdTe(110), with [1-1-2] along [1-10], in 120.5 Å² and 122 atoms; the film is strained by +3.0% and +3.0% in the plane and −2.3% along its normal", "values": {"valence_offset_eV": -1.12, "conduction_offset_eV": 2.19, "work_of_separation_J_per_m2": 0.2, "shortest_distance_across_A": 2.92, "interface_dipole_eV": -0.61, "alignment": "straddling (type I), with the lower conduction edge in CdTe and the higher valence edge in CdTe"}, "standard_errors": {}, "definitions": {"valence_offset_eV": "The film's valence edge less the substrate's.", "conduction_offset_eV": "The film's conduction edge less the substrate's.", "work_of_separation_J_per_m2": "The energy to part the interface into two relaxed slabs, with the film still strained.", "shortest_distance_across_A": "The shortest distance between an atom of the substrate and one of the film.", "interface_dipole_eV": "How far joining raises the film's levels against the substrate's, from where a common vacuum level puts them."}, "search": ["the learned potential PET-MAD, with D3's dispersion, relaxed 32 placings, and has a work of separation of 0.22 J/m² for this one", "CdTe ends, before relaxing and in one cell of its face, in CdTe, CdTe at 2.3 Å", "RbI ends, before relaxing and in one cell of its face, in RbI, RbI at 2.6 Å"], "other_endings": [], "bonding": "shortest distance across 2.92 Å (I–Cd, the film's atom first); contacts within 1.17 times their covalent radii and 0.7 Å of both atoms' shortest: I–Cd 0.8 per nm² at 2.92 Å, Rb–Te 3.3 per nm² at 3.67–3.75 Å, Rb–Cd 1.7 per nm² at 4.23–4.25 Å", "structure": {"cell_A": [[9.23, 0.0, 0.0], [0.0, 13.054, 0.0], [0.0, 0.0, 53.76]], "symbols": "Cd Te Cd Te Cd Te Cd Te Cd Te Cd Te Cd Te Cd Te Cd Te Cd Te Cd Te Cd Te Cd Te Cd Te Cd Te Cd Te Cd Te Cd Te Cd Te Cd Te Cd Te Cd Te Cd Te Cd Te Cd Te Cd Te Cd Te Cd Te Cd Te Cd Te Cd Te Cd Te Cd Te Cd Te Cd Te Cd Te Cd Te Cd Te Cd Te Cd Te Rb I Rb I Rb I Rb I Rb I Rb I Rb I Rb I Rb I Rb I Rb I Rb I Rb I Rb I Rb I Rb I Rb I Rb I Rb I Rb I Rb I", "substrate_atoms": 80, "positions_from_the_learned_potential_A": [[2.3, 3.73, 8.13], [9.23, 5.04, 7.32], [9.23, 12.99, 9.74], [2.3, 1.58, 9.87], [2.31, 3.26, 12.13], [0.0, 4.9, 12.13], [0.0, 6.53, 14.44], [2.31, 1.63, 14.44], [2.31, 3.26, 16.75], [0.0, 4.9, 16.75], [0.0, 0.0, 19.05], [2.31, 1.63, 19.05], [2.31, 3.26, 21.36], [0.0, 4.9, 21.36], [0.0, 0.0, 23.67], [2.31, 1.63, 23.67], [2.45, 3.24, 26.0], [0.05, 4.77, 25.88], [0.07, 0.54, 27.75], [2.46, 1.77, 28.39], [2.3, 10.26, 8.13], [9.23, 11.57, 7.32], [9.23, 6.46, 9.74], [2.3, 8.11, 9.87], [2.31, 9.79, 12.13], [0.0, 11.42, 12.13], [0.0, 13.05, 14.44], [2.31, 8.16, 14.44], [2.31, 9.79, 16.75], [0.0, 11.42, 16.75], [0.0, 6.53, 19.05], [2.31, 8.16, 19.05], [2.31, 9.79, 21.36], [0.0, 11.42, 21.36], [0.0, 6.53, 23.67], [2.31, 8.16, 23.67], [2.23, 9.79, 25.99], [9.16, 11.43, 25.98], [0.03, 6.93, 27.56], [2.18, 8.43, 28.43], [6.92, 3.73, 8.13], [4.61, 5.04, 7.32], [4.61, 12.99, 9.74], [6.92, 1.58, 9.87], [6.92, 3.26, 12.13], [4.62, 4.9, 12.13], [4.62, 6.53, 14.44], [6.92, 1.63, 14.44], [6.92, 3.26, 16.75], [4.62, 4.9, 16.75], [4.62, 0.0, 19.05], [6.92, 1.63, 19.05], [6.92, 3.26, 21.36], [4.62, 4.9, 21.36], [4.62, 0.0, 23.67], [6.92, 1.63, 23.67], [6.86, 3.28, 26.0], [4.62, 5.0, 26.06], [4.69, 0.4, 27.5], [6.91, 1.78, 28.38], [6.92, 10.26, 8.13], [4.61, 11.57, 7.32], [4.61, 6.46, 9.74], [6.92, 8.11, 9.87], [6.92, 9.79, 12.13], [4.62, 11.42, 12.13], [4.62, 13.05, 14.44], [6.92, 8.16, 14.44], [6.92, 9.79, 16.75], [4.62, 11.42, 16.75], [4.62, 6.53, 19.05], [6.92, 8.16, 19.05], [6.92, 9.79, 21.36], [4.62, 11.42, 21.36], [4.62, 6.53, 23.67], [6.92, 8.16, 23.67], [6.94, 9.63, 26.11], [4.64, 11.27, 25.85], [4.44, 6.76, 28.31], [6.92, 8.11, 28.46], [6.48, 4.06, 46.37], [0.32, 1.89, 46.44], [1.86, 4.06, 44.01], [8.01, 6.24, 44.01], [6.46, 4.07, 41.43], [3.39, 6.24, 41.43], [1.85, 4.07, 38.9], [8.0, 6.24, 38.9], [6.46, 4.07, 36.38], [0.31, 1.89, 36.38], [1.91, 4.1, 33.75], [8.07, 6.32, 33.7], [6.77, 3.79, 31.41], [0.32, 1.7, 31.69], [0.32, 8.41, 46.37], [3.4, 6.24, 46.44], [4.93, 8.41, 44.01], [1.85, 10.59, 44.01], [0.31, 8.42, 41.43], [6.46, 10.59, 41.43], [4.92, 8.42, 38.9], [1.85, 10.59, 38.9], [0.31, 8.42, 36.38], [3.39, 6.24, 36.38], [4.92, 8.39, 33.63], [1.85, 10.55, 33.82], [9.1, 8.92, 31.29], [3.89, 5.77, 31.01], [3.4, 12.76, 46.37], [6.48, 10.59, 46.44], [8.01, 12.76, 44.01], [4.93, 1.89, 44.01], [3.39, 12.77, 41.43], [0.31, 1.89, 41.43], [8.0, 12.77, 38.9], [4.92, 1.89, 38.9], [3.39, 12.77, 36.38], [6.46, 10.59, 36.38], [7.92, 12.75, 33.98], [4.92, 1.94, 33.92], [3.31, 12.9, 31.47], [6.21, 10.96, 31.44]], "relaxed_positions_A": [[2.3, 3.73, 8.13], [9.23, 5.04, 7.32], [9.23, 12.99, 9.74], [2.3, 1.58, 9.87], [2.31, 3.26, 12.13], [0.0, 4.9, 12.13], [0.0, 6.53, 14.44], [2.31, 1.63, 14.44], [2.31, 3.26, 16.75], [0.0, 4.9, 16.75], [0.0, 0.0, 19.05], [2.31, 1.63, 19.05], [2.31, 3.26, 21.36], [0.0, 4.9, 21.36], [0.0, 0.0, 23.67], [2.31, 1.63, 23.67], [2.45, 3.24, 26.0], [0.04, 4.77, 25.88], [0.08, 0.52, 27.77], [2.46, 1.78, 28.4], [2.3, 10.26, 8.13], [9.23, 11.57, 7.32], [9.23, 6.46, 9.74], [2.3, 8.11, 9.87], [2.31, 9.79, 12.13], [0.0, 11.42, 12.13], [0.0, 13.05, 14.44], [2.31, 8.16, 14.44], [2.31, 9.79, 16.75], [0.0, 11.42, 16.75], [0.0, 6.53, 19.05], [2.31, 8.16, 19.05], [2.31, 9.79, 21.36], [0.0, 11.42, 21.36], [0.0, 6.53, 23.67], [2.31, 8.16, 23.67], [2.23, 9.79, 25.99], [9.16, 11.43, 25.98], [0.01, 6.93, 27.58], [2.19, 8.42, 28.41], [6.92, 3.73, 8.13], [4.61, 5.04, 7.32], [4.61, 12.99, 9.74], [6.92, 1.58, 9.87], [6.92, 3.26, 12.13], [4.62, 4.9, 12.13], [4.62, 6.53, 14.44], [6.92, 1.63, 14.44], [6.92, 3.26, 16.75], [4.62, 4.9, 16.75], [4.62, 0.0, 19.05], [6.92, 1.63, 19.05], [6.92, 3.26, 21.36], [4.62, 4.9, 21.36], [4.62, 0.0, 23.67], [6.92, 1.63, 23.67], [6.86, 3.26, 26.02], [4.63, 5.0, 26.05], [4.69, 0.4, 27.52], [6.92, 1.76, 28.39], [6.92, 10.26, 8.13], [4.61, 11.57, 7.32], [4.61, 6.46, 9.74], [6.92, 8.11, 9.87], [6.92, 9.79, 12.13], [4.62, 11.42, 12.13], [4.62, 13.05, 14.44], [6.92, 8.16, 14.44], [6.92, 9.79, 16.75], [4.62, 11.42, 16.75], [4.62, 6.53, 19.05], [6.92, 8.16, 19.05], [6.92, 9.79, 21.36], [4.62, 11.42, 21.36], [4.62, 6.53, 23.67], [6.92, 8.16, 23.67], [6.94, 9.63, 26.11], [4.64, 11.28, 25.86], [4.45, 6.75, 28.31], [6.91, 8.13, 28.47], [6.48, 4.07, 46.35], [0.33, 1.9, 46.42], [1.86, 4.07, 43.99], [8.01, 6.25, 44.0], [6.47, 4.07, 41.41], [3.39, 6.25, 41.41], [1.85, 4.07, 38.89], [8.01, 6.25, 38.89], [6.47, 4.07, 36.36], [0.32, 1.9, 36.36], [1.91, 4.1, 33.79], [8.07, 6.32, 33.71], [6.79, 3.83, 31.42], [0.33, 1.73, 31.67], [0.33, 8.42, 46.35], [3.41, 6.25, 46.42], [4.94, 8.42, 43.99], [1.86, 10.6, 44.0], [0.32, 8.42, 41.41], [6.47, 10.6, 41.41], [4.93, 8.42, 38.89], [1.85, 10.6, 38.89], [0.32, 8.42, 36.36], [3.39, 6.25, 36.36], [4.91, 8.4, 33.65], [1.84, 10.56, 33.84], [9.12, 8.9, 31.33], [3.87, 5.76, 30.99], [3.41, 12.77, 46.35], [6.48, 10.6, 46.42], [8.02, 12.77, 43.99], [4.94, 1.9, 44.0], [3.39, 12.78, 41.41], [0.32, 1.9, 41.41], [8.01, 12.78, 38.89], [4.93, 1.9, 38.89], [3.39, 12.78, 36.36], [6.47, 10.6, 36.36], [7.93, 12.76, 33.97], [4.92, 1.95, 33.9], [3.31, 12.89, 31.49], [6.22, 10.95, 31.41]], "largest_force_eV_per_A": 0.016}, "run_times": ["structure search with the learned potential PET-MAD and D3 (122 atoms): 172 s on 16 vCPUs (AMD EPYC).", "r²SCAN+rVV10 potentials and edges of a bulk crystal in our DFT code, 2 runs (2 atoms): 3 to 4 s each on 16 vCPUs (AMD EPYC).", "HSE06 band edges of a bulk crystal in our DFT code, 2 runs (2 atoms): 5 to 9 s each on 16 vCPUs (AMD EPYC).", "r²SCAN+rVV10 relaxation of a slab in our DFT code, 3 runs (42 to 122 atoms): 36 to 363 s each on 16 vCPUs (AMD EPYC, Intel Xeon).", "r²SCAN+rVV10 single point of a slab in our DFT code, 3 runs (42 to 122 atoms): 48 to 176 s each on 16 vCPUs (Intel Xeon)."]}